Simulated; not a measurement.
{"formula": "Ba2ReH7", "space_group": "Fmm2", "property": "orbital make-up of the electronic states", "method": {"name": "r²SCAN, with Löwdin's projections of the states", "program": "our DFT code", "known_error": "In our tests on 61 crystals, our DFT code and VASP agreed within 0.05 eV on a centre and 1 point on a share nine times in ten, but another choice of orbitals often changes a share by 10 to 60% of itself, and typically moves a centre by 0.1 eV, or by 0.3 for an early metal's d and 0.7 for a metal's p."}, "notes": ["Our DFT code projects the states on free atoms' orbitals, made orthogonal by Löwdin's method, and our own script averages over energy, so counts and shares are approximate.", "A shell's centre is the mean energy of the middle 80% of its filled states, over all its element's atoms, and its marks are the means around their 10% and 90% points. Its count includes its share of the bonds, so a formally empty shell has one too.", "Energies are from the valence-band top, and states are counted down to −12 eV, or −17 for Ba 5p. A shell may have gaps between its marks, so its centre is a mean and needn't be a level. Weight in a distant band can pull a mark far out, and the centre too.", "The shares of the highest filled and the lowest empty state are means over any states that are degenerate with them. Those within 0.3 eV can differ, since a flatter band nearby can outweigh that state.", "The rest of the states lies in shells that aren't named, such as most elements' outer s, or in no orbital, as between the atoms. Most metals' empty p shells aren't projected on, so their neighbours' counts and shares take in part of that weight.", "The empty d shell of Ba is projected on for the shares, and not for the counts.", "The d shell of Ba is wide enough to take in part of the neighbours' states, so its weight in the filled states can be too high.", "These states are calculated without spin–orbit coupling, which would split Ba 5p and Re 5d.", "The remaining notes are on the crystal's structure and ground state.", "The gap in r²SCAN is typically 20 to 30% too narrow, by our tests.", "With spin–orbit coupling a gap in r²SCAN is usually too narrow, so it needn't be nearer the real one than the gap without."], "structure": {"cell": {"a": 8.201, "b": 8.696, "c": 8.097}, "sites": [["Ba", "8b", 0.25, 0.25, 0], ["Re", "4a", 0, 0, 0.2461], ["H", "4a", 0, 0, 0.4663], ["H", "8c", 0, 0.2058, 0.2469], ["H", "8d", 0.1096, 0, 0.0698], ["H", "8d", 0.2085, 0, 0.2945]], "relaxed_in": "r²SCAN", "starting_structure": "a guess, made by putting other elements into another crystal's structure, and relaxing or resizing it with learned potentials"}, "values": {"filled_shells": {"Ba 5p": {"electrons_per_atom": 6.0, "centre_eV": -13.28, "lower_mark_eV": -13.6, "upper_mark_eV": -12.6}, "Re 5d": {"electrons_per_atom": 6.5, "centre_eV": -1.9, "lower_mark_eV": -4.6, "upper_mark_eV": -0.2}, "H 1s": {"electrons_per_atom": 1.3, "centre_eV": -3.8, "lower_mark_eV": -6.1, "upper_mark_eV": -2.9}}, "shares_within_0.3_eV_of_the_valence_band_top_percent": {"Re 5d": 86, "Ba 5d": 10, "H 1s": 1, "the rest": 3}, "shares_within_0.3_eV_of_the_conduction_band_bottom_percent": {"Ba 5d": 69, "Re 5d": 23, "H 1s": 4, "the rest": 5}, "shares_of_the_highest_filled_state_percent": {"Re 5d": 92, "Ba 5d": 4, "the rest": 3}, "shares_of_the_lowest_empty_state_percent": {"Ba 5d": 86, "Re 5d": 9, "H 1s": 2, "the rest": 3}}, "ground_state": {"method": "r²SCAN", "program": "our DFT code", "energy_above_hull_meV_per_atom": 0, "magnetic_order": "none"}, "notes_on_the_results": {"notes": ["The highest energy at which Ba 5p holds most of the states is −12.92 eV, and the next band begins 5.30 eV above that.", "The remaining notes are on the crystal's structure and ground state.", "The crystal's relaxation began in space group Cm with 10 atoms in the primitive cell, and ended within 0.03 Å of the higher symmetry of space group Fmm2."]}, "run_times": {"this_property": ["Our DFT code, r²SCAN single point with density of states, 2 runs (10 atoms, 6×6×6 k-mesh, 13×13×13 k-mesh for the density of states): 25 to 26 s each on 16 vCPUs (AMD EPYC).", "Of these, the runs added for the analysis of the shells (methods run: r²SCAN) used 6.7 vCPU-minutes.", "Of these, the runs added for the analysis of the band edges (methods run: r²SCAN) used 6.9 vCPU-minutes.", "A calculation may also rest on runs that weren't added for it."]}}